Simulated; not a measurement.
{"formula": "ZrNi4B4", "space_group": "P4_2/nmc", "property": "orbital make-up of the electronic states", "method": {"name": "r²SCAN, with Löwdin's projections of the states", "program": "our DFT code", "known_error": "In our tests on 61 crystals, our DFT code and VASP agreed within 0.05 eV on a centre and 1 point on a share nine times in ten, but another choice of orbitals often changes a share by 10 to 60% of itself, and typically moves a centre by 0.1 eV, or by 0.3 for an early metal's d and 0.7 for a metal's p."}, "notes": ["Our DFT code projects the states on free atoms' orbitals, made orthogonal by Löwdin's method, and our own script averages over energy, so counts and shares are approximate.", "A shell's centre is the mean energy of the middle 80% of its filled states, over all its element's atoms, and its marks are the means around their 10% and 90% points. Its count includes its share of the bonds, so a formally empty shell has one too.", "Energies are from the Fermi level, and states are counted down to −12 eV, or −17 for Zr 4d and B 2p. A shell may have gaps between its marks, so its centre is a mean and needn't be a level. Weight in a distant band can pull a mark far out, and the centre too.", "Densities of states are of both spins, and are converged to about 5%, except beside narrow peaks and in dips. Those at the Fermi level are averaged over about 0.1 eV, so beside a steep edge they take in its tail.", "The rest of the states lies in shells that aren't named, such as most elements' outer s, or in no orbital, as between the atoms. Most metals' empty p shells aren't projected on, so their neighbours' counts and shares take in part of that weight."], "structure": {"origin_choice": 2, "cell": {"a": 4.954, "c": 6.883}, "sites": [["Zr", "2a", 0.75, 0.25, 0.75], ["Ni", "8g", 0.25, 0.497, 0.6158], ["B", "8g", 0.25, 0.0765, 0.9103]], "relaxed_in": "r²SCAN", "starting_structure": "a guess, made by putting other elements into a known structure and scaling its cell"}, "values": {"filled_shells": {"Zr 4d": {"electrons_per_atom": 2.9, "centre_eV": -3.18, "lower_mark_eV": -8.2, "upper_mark_eV": -0.4}, "Ni 3d": {"electrons_per_atom": 8.7, "centre_eV": -2.91, "lower_mark_eV": -5.2, "upper_mark_eV": -1.1}, "B 2p": {"electrons_per_atom": 2.7, "centre_eV": -4.9, "lower_mark_eV": -8.6, "upper_mark_eV": -1.3}}, "states_at_the_fermi_level_per_eV_per_atom": 0.47, "mean_states_per_eV_per_atom_in_ranges_from_the_fermi_level": {"−1.5 to 0 eV": 0.58, "−0.3 to 0 eV": 0.55, "0 to 0.3 eV": 0.4, "0 to 1.5 eV": 0.35}, "shares_at_the_fermi_level_percent": {"Ni 3d": 52, "B 2p": 25, "Zr 4d": 17, "the rest": 7}, "states_at_the_fermi_level_per_eV_per_atom_of_its_element": {"Zr 4d": 0.71, "Ni 3d": 0.54, "B 2p": 0.26}}, "ground_state": {"method": "r²SCAN", "program": "our DFT code", "energy_above_hull_meV_per_atom": 91, "magnetic_order": "none"}, "notes_on_the_results": {"notes": ["Within 1.5 eV of the Fermi level the density of states, per eV and atom and averaged over about 0.1 eV, is highest (0.74) at −1.25 eV. It stays above half of that from −1.48 to +0.33 eV. Within 1.5 eV of the Fermi level it is lowest (0.25) at +1.45 eV."]}, "run_times": {"this_property": ["Our DFT code, r²SCAN single point with density of states (18 atoms, 245 k-points, 1,690-point k-mesh for the density of states): 38 s on 16 vCPUs (Intel Xeon)."]}}